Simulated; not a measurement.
{"formula": "BaNi5Ge2", "space_group": "Immm", "property": "orbital make-up of the electronic states", "method": {"name": "r²SCAN, with Löwdin's projections of the states", "program": "our DFT code", "known_error": "In our tests on 61 crystals, our DFT code and VASP agreed within 0.05 eV on a centre and 1 point on a share nine times in ten, but another choice of orbitals often changes a share by 10 to 60% of itself, and typically moves a centre by 0.1 eV, or by 0.3 for an early metal's d and 0.7 for a metal's p."}, "notes": ["Our DFT code projects the states on free atoms' orbitals, made orthogonal by Löwdin's method, and our own script averages over energy, so counts and shares are approximate.", "A shell's centre is the mean energy of the middle 80% of its filled states, over all its element's atoms, and its marks are the means around their 10% and 90% points. Its count includes its share of the bonds, so a formally empty shell has one too.", "Energies are from the Fermi level, and states are counted down to −12 eV, or −17 for Ba 5p, Ge 4s and Ge 4p. A shell may have gaps between its marks, so its centre is a mean and needn't be a level. Weight in a distant band can pull a mark far out, and the centre too.", "Densities of states are of both spins, and are converged to about 5%, except beside narrow peaks and in dips. Those at the Fermi level are averaged over about 0.1 eV, so beside a steep edge they take in its tail.", "The rest of the states lies in shells that aren't named, such as most elements' outer s, or in no orbital, as between the atoms. Most metals' empty p shells aren't projected on, so their neighbours' counts and shares take in part of that weight.", "The empty d shell of Ba is projected on for the shares, and not for the counts.", "The d shell of Ba is wide enough to take in part of the neighbours' states, so its weight at the Fermi level can be too high.", "These states are calculated without spin–orbit coupling, which would split Ba 5p."], "structure": {"cell": {"a": 3.773, "b": 6.707, "c": 9.765}, "sites": [["Ba", "2a", 0, 0, 0], ["Ni", "2d", 0.5, 0, 0.5], ["Ni", "8l", 0, 0.1825, 0.3438], ["Ge", "4j", 0.5, 0, 0.2648]], "relaxed_in": "r²SCAN", "starting_structure": "a guess, made by putting other elements into a known structure and scaling its cell"}, "values": {"filled_shells": {"Ba 5p": {"electrons_per_atom": 5.9, "centre_eV": -13.12, "lower_mark_eV": -13.7, "upper_mark_eV": -11.0}, "Ni 3d": {"electrons_per_atom": 8.9, "centre_eV": -1.82, "lower_mark_eV": -3.3, "upper_mark_eV": -0.9}, "Ge 4s": {"electrons_per_atom": 1.5, "centre_eV": -9.41, "lower_mark_eV": -11.0, "upper_mark_eV": -4.3}, "Ge 4p": {"electrons_per_atom": 3.3, "centre_eV": -3.85, "lower_mark_eV": -6.1, "upper_mark_eV": -1.1}}, "states_at_the_fermi_level_per_eV_per_atom": 0.63, "mean_states_per_eV_per_atom_in_ranges_from_the_fermi_level": {"−1.5 to 0 eV": 1.67, "−0.3 to 0 eV": 0.61, "0 to 0.3 eV": 0.68, "0 to 1.5 eV": 0.55}, "shares_at_the_fermi_level_percent": {"Ni 3d": 60, "Ge 4p": 20, "Ba 5d": 10, "Ge 4s": 1, "the rest": 10}, "states_at_the_fermi_level_per_eV_per_atom_of_its_element": {"Ba 5d": 0.51, "Ni 3d": 0.6, "Ge 4s": 0.028, "Ge 4p": 0.49}}, "ground_state": {"method": "r²SCAN", "program": "our DFT code", "energy_above_hull_meV_per_atom": 161, "magnetic_order": "none"}, "notes_on_the_results": {"notes": ["Within 1.5 eV of the Fermi level the density of states, per eV and atom and averaged over about 0.1 eV, is highest (3.32) at −1.40 eV. It stays above half of that from −2.73 to −0.88 eV, which reaches beyond those 1.5 eV. Within 1.5 eV of the Fermi level it is lowest (0.37) at the upper end of that range."]}, "run_times": {"this_property": ["Our DFT code, r²SCAN single point with density of states, 2 runs (8 atoms, 11×11×11 k-mesh, 20×20×20 k-mesh for the density of states): 60 to 70 s each on 16 vCPUs (AMD EPYC).", "Of these, the runs added for the analysis of the shells (methods run: r²SCAN) used 16 vCPU-minutes.", "Of these, the runs added for the analysis of the Fermi level (methods run: r²SCAN) used 19 vCPU-minutes.", "A calculation may also rest on runs that weren't added for it."]}}